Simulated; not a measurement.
{"property": "local vibrational modes of a defect", "host": "SiGe, ordered as zinc blende (the real alloy is random)", "formula": "SiGe", "defect": "a vacancy of Si paired with an interstitial H", "symbol": "v_Si–H_i", "charge": "0", "space_group_of_the_host": "F-43m", "series": ["Local modes of an interstitial H paired with another defect, in SiGe, ordered as zinc blende (the real alloy is random)", "Local modes of v_Si–H_i in SiGe, ordered as zinc blende (the real alloy is random), by charge", "Local modes of v_Si–H_i(0) across hosts"], "method": "Every value is calculated by DFT, and not measured, in the plane-wave PAW program VASP 6.6.1, and is in the meta-GGA r²SCAN unless it's under another method's name. The cell has 64 sites, on the lattice of r²SCAN in our DFT code, with a shifted 2×2×2 k-mesh, a cutoff of 500 eV and the PAW files Ge_d, H_GW and Si. Each run began with a rough one in PBEsol. The form and spin that it starts from were the lowest at this charge in HSE06, in a search of many sites, shapes and spins in our DFT code, on an earlier build, in which this charge is stable for some Fermi levels. That leaves out states whose carrier spreads into the host's bands. Such a search misses a lower form in about 4% of cases. r²SCAN relaxed that start, and moved the light atom (H#1) by ±0.02 Å along three axes. The other force constants began as the perfect supercell's in r²SCAN, with guessed springs for new bonds. Those that a local mode needs were then calculated, by further moves along it, until at least 95% of it lay along calculated moves. That analysis is by our own code. To compare methods, r²SCAN, the screened hybrid HSE06 and the GGAs PBEsol and RPBE were each set to relax the defect in a cell of 64 sites with one k-point, and to move it there along the highest of those modes, up to three (only the highest of a degenerate set), allowing for a small change in their shape. All keep that one lattice. Each method's own would change its values. A stretch's anharmonic levels solve Schrödinger's equation on r²SCAN's curve along that mode alone. That leaves out its coupling to bends, rotation and the neighbours' own motion, which matters most for H between two atoms or in a strong hydrogen bond. There is no dispersion term, spin–orbit coupling, temperature or zero-point expansion of the lattice.", "lab_check": "For modes of H, r²SCAN passed a check against 43 measured lines, mostly stretches, in Si, Ge, III–V and II–VI compounds and oxides. Taking the anharmonic fundamental where one is given, it was 3.3% off on average and 12% at worst, and its changes between defects in one host were 15% off, with the right sign in all 61 that were over 3%. Ten of those stretches have only a harmonic value, which was 5% too high on average. With the same anharmonic shifts, HSE06 was about 4% off (mostly too high), PBEsol 6% (mostly too low) and RPBE 3%. Over both H and heavier atoms, 45 isotope shifts were 4.6% off. Most of the measured lines were read in abstracts, reviews and tables, and no mode in a gap of the host's bands was among them.", "known_error": "No larger cell was tried in this host. In silicon, a cell of this size with this k-mesh mostly gave wavenumbers up to 3% lower than one of 216 sites, and another structure for H beside Pt or Ag. Harder PAW files at 950 eV changed 115 defects' modes by 0.5% on average and 7% at most. Moving every atom changed three defects' by at most 0.2%. A mode near a band's edge can count as local in one cell and not in another, and one can be missed if it's weakly localised, above all in a gap, or if it lies mostly on a displaced neighbour. Under 1,000 cm⁻¹ HSE06's values, which come from its forces, are now and then rough. ", "definitions": "A local mode here lies outside the perfect crystal's phonon bands (over 1% above their top, or in a gap and 2.5% clear of them), and has at least 30% of its kinetic energy on the light atoms and their neighbours. The defect's other atoms may have modes of their own, which are given apart, and only where they were calculated and lie over 2% above the bands. The point group is that of the atoms within about 3 Å of the defect, to 0.05 Å. Modes that it makes degenerate are given as one, at their mean, since the cell's shape and its k-points can split them, and can lower the point group too. Wavenumbers are harmonic unless they're called anharmonic, and are for each element's commonest isotope. Whether a mode shows in infrared absorption or Raman scattering isn't calculated. A light atom's force constants and own wavenumbers are with every other atom held, along its three principal axes, and aren't lines of a spectrum. Its quartiles are those of the wavenumbers among which its kinetic energy along that axis is shared once all atoms move. Inside the host's bands these are rough, since they rest mostly on the perfect crystal's force constants, and are no sharp lines. A small v is a vacancy.", "notes": ["The perfect host's force constants were calculated with the PAW file Ge_d_GW in place of Ge_d.", "In r²SCAN an empty level lies only 0.05 eV above a filled one of the same spin, which can soften its modes too much."], "structure_in_r²SCAN": {"shape": "One H lies between the sites, with 1 Ge at 1.53 Å. A 4-fold site of Si is empty, 1.02 Å from the H.", "point_group": "Cs", "atoms_Å": {"H#1": "0.000 0.000 0.000", "Ge#2": "0.833 -0.909 0.909", "Si#3": "-0.652 -2.233 2.234", "Ge#4": "0.695 1.955 -1.955"}, "largest_force_left_eV/Å": 0.007}, "electrons_in_r²SCAN": {"net_spin_μB": 1, "moments_in_the_atoms'_spheres_μB": {"Ge#4": 0.22}, "least_gap_within_one_spin_at_the_k_point_eV": 0.05, "energies_of_other_net_spins_above_it_unrelaxed_with_64_sites_and_one_k_point_eV": {"3 μB": 0.81}}, "top_of_the_host's_phonon_bands_in_r²SCAN": "416 cm⁻¹, from the force constants of a perfect cell of 216 sites.", "local_modes": [{"r²SCAN_wavenumber_cm⁻¹": 2051, "degeneracy": 1, "lies": "393% above the host's phonon bands", "motion": "It mainly stretches Ge#2–H#1.", "shares_of_its_kinetic_energy": {"H#1": 0.99}, "moves_for_a_longest_of_1": {"H#1": "-0.55 0.59 -0.59"}, "changes_of_bonds_with_those_moves": {"H#1–Ge#2": 1.01}, "direction_of_H#1's_move": "2° from a ⟨111⟩ direction", "isotopes_in_r²SCAN": [{"change": "D in place of H at H#1", "wavenumber_cm⁻¹": 1460, "shift_cm⁻¹": -591.3, "ratio_of_H's_to_D's": 1.405}], "anharmonic_in_r²SCAN": {"fundamental_cm⁻¹": 1944, "change_from_the_harmonic_%": -5.2, "first_overtone_cm⁻¹": 3762, "fundamental_with_D_cm⁻¹": 1407, "ratio_of_H's_to_D's": 1.382, "change_in_Ge#2–H#1_in_Å_and_energy_in_eV": ["-0.327 1.422", "-0.164 0.270", "0.000 0.000", "0.164 0.158", "0.327 0.478", "0.491 0.787", "0.655 0.997"]}, "by_method_with_64_sites_and_one_k_point_cm⁻¹": {"r²SCAN": 2000, "HSE06": 2010, "PBEsol": 1852, "RPBE": 1913}, "methods'_range_as_%_of_their_mean": 8.1}, {"r²SCAN_wavenumber_cm⁻¹": 557, "degeneracy": 1, "lies": "34% above the host's phonon bands", "motion": "H#1 moves across its bond to Ge#2: a bend, or wag.", "shares_of_its_kinetic_energy": {"H#1": 0.9}, "moves_for_a_longest_of_1": {"H#1": "0.00 -0.71 -0.71"}, "direction_of_H#1's_move": "0° from a ⟨110⟩ direction", "isotopes_in_r²SCAN": [{"change": "D in place of H at H#1", "no_value": "It then mixes with other modes, or no longer counts as local."}], "by_method_with_64_sites_and_one_k_point_cm⁻¹": {"r²SCAN": 564, "HSE06": 570, "PBEsol": 521, "RPBE": 535}, "methods'_range_as_%_of_their_mean": 8.9}, {"r²SCAN_wavenumber_cm⁻¹": 533, "degeneracy": 1, "lies": "28% above the host's phonon bands", "motion": "H#1 moves across its bond to Ge#2: a bend, or wag.", "shares_of_its_kinetic_energy": {"H#1": 0.88, "Si#3": 0.06}, "moves_for_a_longest_of_1": {"H#1": "0.84 0.38 -0.39", "Si#3": "0.04 -0.02 0.02"}, "direction_of_H#1's_move": "21° from a ⟨111⟩ direction", "isotopes_in_r²SCAN": [{"change": "D in place of H at H#1", "no_value": "It then mixes with other modes, or no longer counts as local."}, {"change": "³⁰Si in place of ²⁸Si at Si#3", "wavenumber_cm⁻¹": 532, "shift_cm⁻¹": -1.0}], "by_method_with_64_sites_and_one_k_point_cm⁻¹": {"r²SCAN": 503, "HSE06": 510, "PBEsol": 434, "RPBE": 461}, "methods'_range_as_%_of_their_mean": 15.9}], "light_atoms_in_r²SCAN": [{"atom": "H#1", "neighbours_Å": {"Ge#2": 1.532}, "principal_axes": [{"axis": "-0.55 0.59 -0.59", "force_constant_eV/Å²": 15.4, "own_wavenumber_cm⁻¹": 2038, "quartiles_cm⁻¹": [2050, 2050, 2050]}, {"axis": "0.00 0.71 0.71", "force_constant_eV/Å²": 1.08, "own_wavenumber_cm⁻¹": 539, "quartiles_cm⁻¹": [560, 560, 560]}, {"axis": "0.83 0.39 -0.39", "force_constant_eV/Å²": 0.97, "own_wavenumber_cm⁻¹": 513, "quartiles_cm⁻¹": [530, 530, 530]}], "harmonic_zero_point_energy_saved_by_D_meV": 56}], "bonds_by_method_with_64_sites_and_one_k_point_Å": {"H#1–Ge#2": {"r²SCAN": 1.54, "HSE06": 1.541, "PBEsol": 1.565, "RPBE": 1.555}}, "host_crystal": {"primitive_cell_Å": ["2.7734 -2.7734 0.0000", "-2.7734 0.0000 -2.7734", "2.7734 2.7734 0.0000"], "supercell_matrices": {"64 sites": [[2, 4, 2], [2, 0, 2], [2, 0, -2]]}}, "run_times": ["r²SCAN relaxation, force constants and local modes, in VASP, in the small cell, on a 2×2×2 k-mesh (64 atoms): 6,327 s on 32 vCPUs (Intel Xeon).", "r²SCAN relaxation and displacements, in VASP, in the small cell (64 atoms): 1,769 s on 16 vCPUs (Intel Xeon).", "HSE06 relaxation and displacements, in VASP, in the small cell (64 atoms): 2,620 s on 32 vCPUs (Intel Xeon).", "PBEsol relaxation and displacements, in VASP, in the small cell (64 atoms): 553 s on 16 vCPUs (Intel Xeon).", "RPBE relaxation and displacements, in VASP, in the small cell (64 atoms): 642 s on 16 vCPUs (Intel Xeon).", "r²SCAN single point at another spin, in VASP, in the small cell (64 atoms): 166 s on 16 vCPUs (Intel Xeon)."]}